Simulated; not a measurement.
{"formula": "Sc3Au11", "space_group": "Immm", "property": "plasma frequency and Fermi velocity", "method": {"name": "r²SCAN", "program": "The DFT code and BoltzTraP2 26.3.1", "known_error": "In our tests on 28 metals, its plasma frequencies missed the measured ones by 13% in the median and were mostly too high, most of all in the magnets Fe and FeSn, at 1.7 and 2.6 times the measured."}, "notes": ["BoltzTraP2 interpolated the bands from 2494 irreducible k-points. The sums over the Fermi surface are at 300 K, without spin–orbit coupling. The plasma frequency is Drude's, unscreened. All electrons are taken to have one mean free path λ, which isn't calculated. Correlations that make electrons heavier are left out."], "caution": "The crystal's structure or ground state is in some doubt; see the notes after the results.", "values": {"plasma_frequency_eV": 4.03, "rms_fermi_velocity_1e5_m_per_s": 5.02, "resistivity_times_mean_free_path_1e-16_ohm_m2": 16.6, "lowest_plasma_frequency_eV": 3.79, "highest_plasma_frequency_eV": 4.33, "resistivity_times_mean_free_path_along_best_axis_1e-16_ohm_m2": 15.0, "resistivity_times_mean_free_path_along_worst_axis_1e-16_ohm_m2": 18.3}, "structure": {"cell": {"a": 3.54, "b": 11.767, "c": 12.763}, "sites": [["Sc", "2a", 0, 0, 0], ["Sc", "4i", 0, 0, 0.2936], ["Au", "2d", 0.5, 0, 0.5], ["Au", "4h", 0, 0.1841, 0.5], ["Au", "8l", 0, 0.313, 0.1699], ["Au", "8l", 0, 0.3808, 0.3735]], "relaxed_in": "r²SCAN", "starting_structure": "a guess, made by putting other elements into a known structure and scaling its cell"}, "ground_state": {"method": "r²SCAN", "program": "dft", "energy_above_hull_meV_per_atom": 177, "magnetic_order": "none"}, "notes_on_the_results": {"notes": ["The plasma frequency is 4.33 eV along c, 3.95 along a and 3.79 along b, with a root mean square of 4.03. On their own k-mesh, these sums have 0.47 states per eV and atom at the Fermi level.", "The resistivity times λ is 15.0 × 10⁻¹⁶ Ω m² along c, 16.9 along a and 18.3 along b, with a harmonic mean of 16.6.", "The remaining notes are on the crystal's structure and ground state.", "The crystal's relaxation moved far from the starting structure."]}, "run_times": {"this_property": ["r²SCAN single point with band energies, 13 runs (14 atoms, 192 k-points): from 13 s (bands at 64 k-points) to 1.9 min (bands at 623 k-points) on 16 vCPUs, summing to 11 min.", "BoltzTraP2, band interpolation and Boltzmann transport, 5 runs (14 atoms, 8 bands): from 3 s (64 irreducible k-points) to 44 s (2,494 irreducible k-points) on 4 vCPUs (AMD EPYC), summing to 66 s.", "Together these used 3.1 vCPU-hours."]}}